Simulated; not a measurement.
{"material": "amorphous Si₁₄Ga₁₃Te₇₃", "family": "chalcogenide glasses", "design": {"Ge": 0, "As": 0, "Sb": 0, "Si": 14, "Ga": 13, "chalcogens": {"Te": 100}}, "nominal_atomic_percent": {"Si": 14, "Ga": 13, "Te": 73.0}, "method": "One small cell of this glass, which a learned potential quenched from the melt. r²SCAN-D3 in the DFT code relaxed the atoms without spin, in a cell whose volume the potential had set, and HSE06 was run on the result. A gap lies between a cell's highest filled and lowest empty levels at Γ. The gap without tail states leaves about four orbitals per hundred atoms out of each band. The formation energy is from the elements' crystals, with no correction. The quench is many orders of magnitude faster than any real melt's, and the glass has no hydrogen or pores, so a deposited film may be denser or lighter. This composition may crystallise or unmix when it is really melted. In tests r²SCAN-D3 lowered the potential's resting cells by 20 to 75 meV/atom, so the potential's structures are approximate.", "check_against_measurements": "None of these values has been checked against measurements.", "atoms_in_the_cell": {"Ga": 10, "Si": 11, "Te": 57}, "shows_crystalline_order": false, "formation_energy_ev_per_atom": -0.048, "r2scan_gap_ev": 0.189, "r2scan_gap_without_tail_states_ev": 1.105, "hse06_gap_ev": 0.295, "hse06_gap_without_tail_states_ev": 1.455, "relaxation": {"converged": true, "steps": 21, "energy_change_ev": -3.111, "largest_force_left_ev_per_angstrom": 0.028}, "structure_from_the_learned_potential": {"cubic_cell_side_angstrom": 14.085, "positions_angstrom": {"Ga": [[5.521, 5.508, 11.4], [7.629, 4.675, 0.688], [5.009, 9.183, 12.459], [5.802, 11.474, 1.337], [0.689, 10.217, 7.34], [1.193, 4.457, 6.664], [9.477, 4.784, 4.236], [0.921, 0.706, 6.535], [13.271, 2.345, 1.221], [8.001, 5.149, 7.958]], "Si": [[8.839, 11.29, 8.467], [7.212, 10.052, 12.011], [13.451, 6.658, 0.448], [11.903, 5.359, 6.969], [3.33, 11.971, 6.283], [12.061, 12.673, 1.511], [7.166, 11.288, 5.045], [6.453, 1.539, 2.385], [5.906, 2.353, 11.37], [11.768, 12.56, 7.725], [9.922, 7.306, 13.294]], "Te": [[13.667, 5.64, 12.26], [11.818, 8.622, 0.192], [1.51, 13.595, 12.432], [0.139, 2.738, 4.916], [2.125, 12.154, 8.512], [3.704, 10.776, 14.012], [7.411, 1.657, 4.749], [3.736, 3.588, 11.34], [13.973, 8.448, 9.087], [8.732, 12.888, 3.76], [4.759, 6.841, 13.509], [0.316, 11.704, 1.261], [8.93, 2.923, 9.034], [11.361, 13.091, 13.212], [10.518, 10.991, 2.695], [8.868, 8.317, 11.209], [10.917, 5.135, 12.367], [11.086, 10.962, 9.58], [0.516, 1.926, 11.576], [12.779, 11.164, 5.887], [2.657, 2.885, 3.451], [1.876, 13.199, 4.665], [12.095, 0.655, 2.914], [9.644, 3.483, 1.886], [1.77, 1.918, 1.054], [8.235, 1.071, 0.649], [8.122, 7.242, 0.982], [13.624, 4.558, 8.63], [13.138, 0.445, 8.397], [12.948, 4.847, 2.131], [8.011, 11.394, 13.964], [7.114, 4.561, 5.433], [7.713, 4.091, 12.123], [11.035, 3.321, 5.771], [3.69, 3.855, 7.028], [1.223, 9.479, 11.259], [9.423, 13.47, 7.317], [6.488, 1.677, 8.998], [12.047, 1.722, 12.934], [6.02, 6.511, 9.058], [0.067, 9.497, 2.95], [10.144, 6.699, 8.153], [6.869, 11.612, 10.015], [3.121, 1.343, 7.886], [4.76, 13.759, 2.332], [1.451, 6.586, 5.208], [5.412, 3.757, 1.706], [12.753, 7.092, 5.236], [10.13, 7.285, 3.951], [6.011, 9.813, 3.388], [8.37, 9.649, 6.597], [5.804, 0.366, 12.883], [2.876, 9.526, 5.999], [3.697, 8.885, 10.212], [1.481, 7.788, 1.246], [3.862, 13.424, 10.996], [5.705, 12.795, 6.511]]}}, "structure_relaxed_by_dft": {"cubic_cell_side_angstrom": 14.085, "positions_angstrom": {"Ga": [[5.35, 5.593, 11.071], [7.482, 4.681, 0.426], [5.06, 9.347, 12.427], [5.933, 11.534, 1.53], [0.902, 10.429, 7.495], [0.932, 4.798, 6.459], [9.427, 4.695, 3.957], [0.827, 0.902, 6.706], [13.441, 2.324, 1.278], [7.628, 5.004, 7.711]], "Si": [[9.006, 11.035, 8.437], [7.306, 10.147, 12.168], [13.496, 6.47, 0.306], [11.534, 5.254, 7.034], [3.437, 12.102, 6.56], [12.036, 12.746, 1.633], [7.199, 11.103, 5.129], [6.299, 1.756, 2.473], [5.819, 2.386, 11.489], [11.892, 12.468, 7.729], [10.029, 7.201, 13.118]], "Te": [[13.687, 5.324, 12.159], [11.99, 8.48, 13.961], [2.212, 12.716, 13.016], [0.13, 2.827, 4.87], [2.155, 12.518, 8.71], [3.783, 10.568, 0.281], [6.652, 2.045, 4.974], [3.639, 3.631, 11.644], [13.951, 8.699, 9.181], [8.685, 12.753, 3.84], [4.646, 6.895, 13.177], [0.373, 11.956, 1.687], [8.565, 2.706, 8.489], [11.182, 13.233, 13.342], [10.707, 11.043, 2.952], [8.851, 8.359, 11.221], [10.891, 4.99, 12.098], [11.288, 10.772, 9.579], [1.023, 1.123, 11.873], [13.093, 11.268, 5.889], [2.585, 3.033, 3.569], [2.154, 13.594, 4.964], [12.104, 0.764, 2.957], [9.633, 3.513, 1.475], [1.927, 1.885, 1.064], [8.362, 1.078, 1.193], [8.257, 7.174, 0.907], [13.439, 4.637, 8.515], [12.863, 0.616, 8.304], [12.866, 4.81, 2.082], [8.162, 11.313, 0.135], [6.981, 4.826, 5.003], [7.611, 4.226, 11.871], [10.867, 3.292, 5.625], [3.406, 4.041, 6.868], [2.007, 7.955, 10.721], [9.524, 13.299, 7.472], [6.076, 1.736, 9.037], [12.523, 1.54, 12.864], [5.725, 6.533, 8.7], [0.43, 9.394, 2.725], [9.738, 6.482, 8.229], [7.075, 11.518, 10.019], [2.578, 1.948, 8.398], [4.931, 13.749, 2.585], [0.687, 7.023, 5.129], [5.268, 3.821, 1.442], [12.076, 7.376, 5.717], [10.176, 7.134, 3.387], [5.859, 9.764, 3.529], [8.463, 9.414, 6.547], [6.166, 0.369, 12.912], [3.022, 9.661, 6.162], [4.021, 9.659, 10.016], [1.541, 7.758, 0.782], [4.242, 13.319, 11.224], [5.894, 12.822, 6.558]]}}, "run_times": ["a learned potential's quench at 0.5 K/ps in LAMMPS, 4 melts to a run, 4 runs (400 atoms): 4,143 to 4,205 s each on 4 vCPUs (AMD EPYC).", "a learned potential's quench of 6 small cells in LAMMPS (78 atoms): 172 s on 4 vCPUs (AMD EPYC).", "r²SCAN-D3 relaxation, 6 runs (78 atoms): 309 to 620 s each on 16 vCPUs (Intel Xeon).", "r²SCAN-D3 single point, 6 runs (78 atoms): 13 to 48 s each on 16 vCPUs (Intel Xeon).", "HSE06 single point, 6 runs (78 atoms): 45 to 85 s each on 16 vCPUs (Intel Xeon)."]}